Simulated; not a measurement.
{"material": "Fm-3m ZrC(100) on C2/c SrSiO₃(11-1)", "family": "metals on semiconductors and insulators", "design": {"substrate": "SrSiO3", "film": "ZrC", "fit": 1}, "method": "One abrupt interface between two stoichiometric slabs in vacuum, at 0 K, with the film strained to the substrate. Indices are on the axes of each space group's standard setting. Each crystal was relaxed beforehand in r²SCAN+rVV10 in VASP. The learned potential PET-MAD ranked its faces and endings, and with D3 chose the arrangement, and but for magnetic metals and some other magnets set the film's thinning and inner displacements and each slab's far face, which DFT holds as they are. r²SCAN+rVV10 in our DFT code (PAW, 480 eV, dipole correction) relaxed up to 6 Å on each side of the interface, and the same atoms of each slab alone, for up to three pairs of endings. The values are those of the pair with the highest work of separation less the cost of its two cuts, which is the potential's less what the bare slabs gain in DFT. Band edges are those of the unstrained bulk crystals in HSE06, plus any spin–orbit shift from r²SCAN in VASP, lined up by the atoms' potentials in each slab's middle, and followed to the interface along any field there.", "check_against_measurements": {"summary": "The barriers were compared with published measurements on 249 pairs, whatever face was measured and with a pair's two barriers related by its measured gap, and were 0.45 eV off for electrons and 0.53 for holes (root mean square), with the largest misses on wide gaps. Their differences between two substrates under one metal beat predicting none, though for electrons only narrowly without the gaps of over 5 eV, but those between two metals on one substrate didn't: they were 0.44 eV off against 0.38, though 70% of those measured at 0.2 eV or more had the right sign. The works were compared with those of 62 pairs, mostly from liquid drops on ceramics or glass and then raised by 28% (the median by which the solid metals' calculated surface energies exceed their liquids' measured surface tensions), and were 0.76 J/m² too high on average, most of all on nitrides, SiC and diamond, and their differences were worse than predicting none (1.04 against 0.54 J/m²). The dipole is unchecked. Where two metals' barriers were calculated to differ by 0.65 eV or more, the measured difference was typically a third of that, so a ranking of metals is the calculation's, and may not hold in real contacts. The 25 electron barriers that were calculated at 0.6 eV or less, with 1.5 eV or more for holes, were 0.5 eV too low on average. About a fifth of the library was added after this comparison: most of its magnets, ordered alloys and semimetals, every crystal of over 24 atoms, and those with Pr, Nd or a noble gas. Eleven electron barriers with those metals, seven of them Cr's, were then 0.77 eV off, or 0.43 without Cr on BN, which was 2.2 eV too low. Three more were stopped unfinished.", "properties": {"electron barrier": {"bar": "missed, with an error in a change of substrate of 0.63 eV, against a bar of 0.40 and 1.31 for predicting no change", "least_change_taken_as_resolved": "0.65 eV"}, "hole barrier": {"bar": "missed, with an error in a change of substrate of 0.80 eV, against a bar of 0.40 and 1.71 for predicting no change", "least_change_taken_as_resolved": "0.8 eV"}}, "failed": {"a barrier's change between two metals on one substrate": "an error of 0.44 eV, against a bar of 0.40 and 0.38 for predicting no change", "work of separation": "an error in a change of 1.04 J/m², against a bar of 0.45 and 0.54 for predicting no change"}}, "warnings": ["Only those faces of SrSiO₃ that have small cells were tried, so it may have one of lower energy.", "Nothing tests how far the two crystals would react in time, or whether this interface could be grown. Other faces, endings or oxygen contents can give very different values."], "caution": "Some of these results are doubtful; see the notes after them.", "substrate": {"formula": "SrSiO3", "space_group": "C2/c", "lattice_lengths_A": [12.29, 7.119, 10.878], "face": "(11-1)", "cells_in_the_ending": 1, "outer_planes_before_relaxing": "O, SiO₂ at 1.2 Å, Sr₂ at 1.6 Å, O₂ at 2.0 Å (the cut goes through a plane of SrSiO₃, and leaves it partly filled, with SrSiO₂)", "on_the_relaxed_bare_face": "each element's outermost atom lies at a depth of 0.0 Å for O, 0.9 Å for Si and 1.5 Å for Sr", "hse06_gap_eV": 6.46, "r2scan_rvv10_gap_without_spin_orbit_coupling_eV": 5.24, "spin_orbit_coupling_included": true, "bare_ionisation_energy_eV": 8.0, "bare_electron_affinity_eV": 1.54}, "film": {"formula": "ZrC", "space_group": "Fm-3m", "lattice_lengths_A": [4.705, 4.705, 4.705], "face": "(100)", "cells_in_the_ending": 1, "outer_planes_before_relaxing": "ZrC, ZrC at 2.4 Å", "on_the_relaxed_bare_face": "each element's outermost atom lies at a depth of 0.0 Å for C and 0.0 Å for Zr", "note": "The lattice lengths are the unstrained crystal's, and the bare levels the strained film's.", "bare_work_function_eV": 3.89}, "fit": "15 cells of ZrC(100) on 2 of SrSiO₃(11-1), with [01-3] along [1-10], in 155.4 Å² and 390 atoms; the film is strained by −1.9% and −4.6% in the plane and +1.3% along its normal", "values": {"electron_barrier_eV": 2.29, "hole_barrier_eV": 4.16, "work_of_separation_J_per_m2": 0.73, "shortest_distance_across_A": 1.97, "interface_dipole_eV": 0.05}, "standard_errors": {}, "definitions": {"electron_barrier_eV": "The substrate's conduction edge less the Fermi level.", "hole_barrier_eV": "The Fermi level less the substrate's valence edge.", "work_of_separation_J_per_m2": "The energy to part the interface into two relaxed slabs, with the film still strained.", "shortest_distance_across_A": "The shortest distance between an atom of the substrate and one of the film.", "interface_dipole_eV": "How far joining raises the film's levels against the substrate's, from where a common vacuum level puts them."}, "search": ["the learned potential PET-MAD, with D3's dispersion, relaxed 32 placings, and has a work of separation of 0.91 J/m² for this one", "SrSiO₃ ends, before relaxing and in one cell of its face, in O, SiO₂ at 1.2 Å, Sr₂ at 1.6 Å, O₂ at 2.0 Å (the cut goes through a plane of SrSiO₃, and leaves it partly filled, with SrSiO₂)", "ZrC ends, before relaxing and in one cell of its face, in ZrC, ZrC at 2.4 Å"], "other_endings": [], "bonding": "shortest distance across 1.97 Å (C–Si, the film's atom first); contacts within 1.17 times their covalent radii and 0.7 Å of both atoms' shortest: C–Si 0.6 per nm² at 1.97 Å, Zr–O 3.2 per nm² at 2.07–2.59 Å, C–Sr 1.9 per nm² at 2.97–3.01 Å, Zr–Sr 1.3 per nm² at 3.56–3.61 Å", "structure": {"cell_A": [[7.102, 0.0, 0.0], [-0.164, 21.884, 0.0], [0.0, 0.0, 48.0]], "symbols": "O O Si O Sr Sr O O O Si O Si O O Sr Sr O O Si O Si O O O Sr Sr O O Si O O Si O O Sr Sr O O O Si O Si O O Sr Sr O O Si O Si O O O Sr Sr O O Si O O Si O O Sr Sr O O O Si O Si O O Sr Sr O O Si O Si O O O Sr Sr O O Si O O Si O O Sr Sr O O O Si O Si O O Sr Sr O O Si O Si O O O Sr Sr O Si O O O O Si O Sr Sr O O O Si O Si O O Sr Sr O O Si O Si O O O Sr Sr O O Si O O Si O O Sr Sr O O O Si O Si O O Sr Sr O O Si O Si O O O Sr Sr O O Si O O Si O O Sr Sr O O O Si O Si O O Sr Sr O O Si O Si O O O Sr Sr O O Si O O Si O O Sr Sr O O O Si O Si O O Sr Sr O O Si O Si O O O Sr Sr O Si O O Zr C Zr C Zr C Zr C Zr C Zr C Zr C Zr C Zr C Zr C Zr C Zr C Zr C Zr C Zr C Zr C Zr C Zr C Zr C Zr C Zr C Zr C Zr C Zr C Zr C Zr C Zr C Zr C Zr C Zr C Zr C Zr C Zr C Zr C Zr C Zr C Zr C Zr C Zr C Zr C Zr C Zr C Zr C Zr C Zr C Zr C Zr C Zr C Zr C Zr C Zr C Zr C Zr C Zr C Zr C Zr C Zr C Zr C Zr C Zr C Zr C Zr C Zr C Zr C Zr C Zr C Zr C Zr C Zr C Zr C Zr C Zr C Zr C Zr C Zr C", "substrate_atoms": 240, "positions_from_the_learned_potential_A": [[2.87, 5.19, 6.59], [3.14, 7.92, 7.49], [3.39, 6.34, 7.52], [5.06, 6.26, 7.76], [5.39, 8.81, 8.12], [1.75, 3.68, 8.07], [0.52, 9.97, 8.36], [6.81, 4.49, 8.73], [2.73, 5.9, 9.04], [6.01, 5.82, 9.02], [0.78, 1.71, 9.26], [0.36, 0.18, 9.41], [6.7, 7.19, 9.52], [5.79, 0.22, 9.64], [1.84, 8.24, 9.71], [5.51, 2.8, 10.04], [5.0, 5.37, 10.28], [4.09, 9.21, 10.3], [3.35, 5.26, 10.43], [3.05, 3.68, 10.36], [4.75, 10.55, 10.88], [0.93, 10.63, 10.87], [4.06, 0.87, 11.44], [2.96, 6.24, 11.61], [1.94, 1.97, 11.79], [5.39, 7.4, 11.92], [5.78, 10.07, 12.1], [6.55, 2.96, 12.14], [0.34, 10.01, 12.31], [0.72, 8.47, 12.38], [6.49, 5.61, 13.17], [6.87, 4.06, 13.24], [0.76, 0.15, 13.45], [1.43, 4.02, 13.46], [1.82, 6.66, 13.67], [5.35, 1.15, 13.77], [4.26, 7.72, 14.06], [3.2, 2.25, 14.18], [6.24, 3.5, 14.68], [2.45, 3.55, 14.7], [4.22, 10.34, 15.11], [3.87, 8.79, 15.17], [3.14, 4.88, 15.24], [2.21, 8.69, 15.36], [5.37, 5.86, 15.64], [1.86, 0.39, 15.64], [1.43, 3.02, 15.92], [0.5, 6.83, 16.03], [6.87, 2.93, 16.11], [6.52, 1.38, 16.17], [1.19, 8.16, 16.58], [4.51, 8.21, 16.6], [0.44, 9.46, 17.1], [6.48, 4.0, 17.22], [5.39, 10.57, 17.51], [1.82, 5.06, 17.61], [2.21, 7.7, 17.82], [2.97, 0.62, 17.83], [3.87, 7.65, 18.04], [4.25, 6.1, 18.11], [2.92, 3.27, 18.87], [3.31, 1.72, 18.94], [4.21, 8.75, 19.14], [4.96, 1.67, 19.16], [5.35, 4.31, 19.36], [1.7, 9.75, 19.46], [0.69, 5.37, 19.75], [6.65, 10.85, 19.87], [2.67, 1.16, 20.37], [5.98, 1.21, 20.4], [0.65, 8.0, 20.81], [0.3, 6.44, 20.87], [6.67, 2.54, 20.94], [5.75, 6.35, 21.06], [1.8, 3.51, 21.34], [5.31, 8.99, 21.34], [4.96, 0.68, 21.61], [4.03, 4.49, 21.73], [3.3, 0.58, 21.81], [2.87, 9.97, 21.87], [4.73, 5.82, 22.27], [0.94, 5.87, 22.3], [3.97, 7.12, 22.8], [2.92, 1.66, 22.92], [1.82, 8.22, 23.21], [5.35, 2.71, 23.31], [5.74, 5.35, 23.51], [6.42, 9.22, 23.53], [0.3, 5.31, 23.73], [0.68, 3.76, 23.81], [6.42, 0.87, 24.62], [6.78, 10.33, 24.63], [0.61, 6.44, 24.81], [1.35, 10.25, 24.86], [1.74, 1.93, 24.97], [5.24, 7.41, 25.13], [4.11, 3.19, 25.23], [3.11, 8.46, 25.55], [6.19, 9.82, 26.11], [2.38, 9.78, 26.07], [4.05, 5.65, 26.67], [3.68, 4.1, 26.44], [3.0, 0.17, 26.72], [2.01, 4.07, 26.51], [5.23, 1.1, 26.96], [1.62, 6.63, 26.88], [1.42, 9.22, 27.32], [0.33, 2.17, 27.25], [6.85, 9.27, 27.54], [6.44, 7.73, 27.57], [0.89, 3.61, 27.66], [4.09, 3.16, 27.73], [0.0, 4.9, 27.84], [6.61, 10.32, 28.7], [5.39, 6.05, 28.81], [1.45, 0.59, 28.89], [1.77, 3.36, 29.04], [3.39, 3.16, 29.22], [3.54, 1.66, 29.73], [4.1, 4.43, 29.86], [2.78, 16.13, 6.59], [3.06, 18.86, 7.49], [3.31, 17.28, 7.52], [4.98, 17.2, 7.76], [5.31, 19.75, 8.12], [1.67, 14.62, 8.07], [0.43, 20.91, 8.36], [6.73, 15.43, 8.73], [2.64, 16.84, 9.04], [5.93, 16.77, 9.02], [0.7, 12.65, 9.26], [0.28, 11.12, 9.41], [6.62, 18.13, 9.52], [5.7, 11.16, 9.64], [1.76, 19.19, 9.71], [5.43, 13.74, 10.04], [4.92, 16.31, 10.28], [4.01, 20.16, 10.3], [3.27, 16.2, 10.43], [2.97, 14.62, 10.36], [4.67, 21.49, 10.88], [0.85, 21.57, 10.87], [3.98, 11.82, 11.44], [2.88, 17.18, 11.61], [1.86, 12.92, 11.79], [5.31, 18.34, 11.92], [5.7, 21.01, 12.1], [6.47, 13.9, 12.14], [0.26, 20.95, 12.31], [0.64, 19.41, 12.38], [6.41, 16.55, 13.17], [6.79, 15.01, 13.24], [0.67, 11.09, 13.45], [1.35, 14.96, 13.46], [1.74, 17.6, 13.67], [5.27, 12.09, 13.77], [4.17, 18.66, 14.06], [3.12, 13.19, 14.18], [6.15, 14.44, 14.68], [2.36, 14.49, 14.7], [4.13, 21.28, 15.11], [3.79, 19.73, 15.17], [3.06, 15.82, 15.24], [2.13, 19.63, 15.36], [5.29, 16.8, 15.64], [1.78, 11.33, 15.64], [1.34, 13.97, 15.92], [0.42, 17.78, 16.03], [6.79, 13.87, 16.11], [6.44, 12.32, 16.17], [1.11, 19.11, 16.58], [4.42, 19.16, 16.6], [0.35, 20.41, 17.1], [6.4, 14.94, 17.22], [5.31, 21.51, 17.51], [1.74, 16.0, 17.61], [2.13, 18.64, 17.82], [2.88, 11.57, 17.83], [3.79, 18.59, 18.04], [4.17, 17.05, 18.11], [2.84, 14.21, 18.87], [3.22, 12.66, 18.94], [4.12, 19.69, 19.14], [4.88, 12.62, 19.16], [5.27, 15.26, 19.36], [1.62, 20.69, 19.46], [0.61, 16.31, 19.75], [6.57, 21.79, 19.87], [2.58, 12.1, 20.37], [5.9, 12.15, 20.4], [0.57, 18.94, 20.81], [0.22, 17.39, 20.87], [6.59, 13.48, 20.94], [5.67, 17.29, 21.06], [1.72, 14.46, 21.34], [5.23, 19.93, 21.34], [4.88, 11.62, 21.61], [3.95, 15.43, 21.73], [3.22, 11.53, 21.81], [2.79, 20.92, 21.87], [4.65, 16.76, 22.27], [0.86, 16.81, 22.3], [3.89, 18.06, 22.8], [2.83, 12.6, 22.92], [1.74, 19.17, 23.21], [5.27, 13.66, 23.31], [5.66, 16.3, 23.51], [6.34, 20.16, 23.53], [0.22, 16.25, 23.73], [0.6, 14.7, 23.81], [6.44, 11.88, 24.54], [6.65, 21.21, 24.67], [0.54, 17.32, 24.88], [1.2, 21.15, 24.93], [1.73, 12.95, 25.08], [5.09, 18.28, 25.19], [4.21, 13.98, 25.59], [2.96, 19.39, 25.72], [6.0, 20.61, 26.09], [2.18, 20.69, 26.2], [4.08, 16.55, 26.69], [3.81, 14.97, 26.77], [3.1, 11.07, 26.65], [2.16, 14.85, 26.96], [5.3, 12.12, 27.22], [1.58, 17.4, 27.05], [1.18, 20.2, 27.44], [0.46, 13.0, 27.48], [6.6, 20.15, 27.58], [6.28, 18.6, 27.69], [1.08, 14.33, 28.12], [4.45, 14.35, 28.18], [0.24, 15.64, 28.43], [6.2, 21.31, 28.59], [5.34, 16.78, 28.91], [1.85, 11.29, 28.88], [1.95, 13.7, 29.42], [3.61, 14.08, 29.72], [4.12, 12.39, 29.57], [3.28, 15.79, 29.72], [6.0, 7.44, 41.32], [1.02, 8.17, 41.41], [1.02, 8.17, 38.99], [6.0, 7.44, 39.04], [6.0, 7.44, 36.64], [1.03, 8.17, 36.64], [1.02, 8.18, 34.3], [6.0, 7.44, 34.26], [5.99, 7.45, 32.03], [1.01, 8.16, 31.88], [0.3, 10.36, 41.32], [2.42, 11.08, 41.41], [2.42, 11.09, 38.99], [0.3, 10.36, 39.04], [0.3, 10.36, 36.64], [2.42, 11.09, 36.64], [2.43, 11.11, 34.23], [0.29, 10.36, 34.22], [0.26, 10.33, 31.94], [2.38, 11.08, 31.79], [3.15, 8.9, 41.32], [5.27, 9.63, 41.41], [5.27, 9.63, 38.99], [3.15, 8.9, 39.04], [3.15, 8.9, 36.64], [5.28, 9.63, 36.64], [5.25, 9.67, 34.27], [3.14, 8.9, 34.24], [3.14, 8.88, 31.97], [5.25, 9.62, 31.88], [5.94, 14.73, 41.32], [0.97, 15.46, 41.41], [0.97, 15.46, 38.99], [5.94, 14.73, 39.04], [5.95, 14.73, 36.64], [0.97, 15.46, 36.64], [0.99, 15.46, 34.28], [5.93, 14.73, 34.22], [5.97, 14.75, 31.99], [0.95, 15.48, 31.97], [1.69, 13.27, 41.32], [3.82, 14.0, 41.41], [3.82, 14.0, 38.99], [1.69, 13.27, 39.04], [1.7, 13.27, 36.64], [3.82, 14.0, 36.64], [3.81, 13.99, 34.23], [1.7, 13.27, 34.2], [1.63, 13.29, 31.89], [3.83, 14.02, 31.67], [4.55, 11.81, 41.32], [6.67, 12.54, 41.41], [6.67, 12.55, 38.99], [4.55, 11.81, 39.04], [4.55, 11.81, 36.64], [6.67, 12.54, 36.64], [6.64, 12.53, 34.25], [4.53, 11.83, 34.27], [4.54, 11.8, 31.54], [6.66, 12.55, 31.87], [0.24, 17.65, 41.32], [2.37, 18.38, 41.41], [2.37, 18.38, 38.99], [0.24, 17.65, 39.04], [0.24, 17.65, 36.64], [2.37, 18.38, 36.64], [2.38, 18.36, 34.3], [0.24, 17.65, 34.26], [0.25, 17.67, 32.0], [2.37, 18.4, 31.88], [3.09, 16.19, 41.32], [5.22, 16.92, 41.41], [5.22, 16.92, 38.99], [3.09, 16.19, 39.04], [3.1, 16.19, 36.64], [5.22, 16.92, 36.64], [5.2, 16.91, 34.28], [3.1, 16.18, 34.28], [3.07, 16.25, 31.72], [5.25, 16.94, 31.83], [6.05, 0.14, 41.32], [1.08, 0.87, 41.41], [1.08, 0.87, 38.99], [6.05, 0.14, 39.04], [6.06, 0.14, 36.64], [1.08, 0.87, 36.64], [1.09, 0.88, 34.29], [6.07, 0.14, 34.24], [6.07, 0.13, 31.93], [1.1, 0.85, 31.75], [1.64, 20.57, 41.32], [3.77, 21.3, 41.41], [3.77, 21.3, 38.99], [1.64, 20.57, 39.04], [1.64, 20.57, 36.64], [3.77, 21.3, 36.64], [3.77, 21.31, 34.3], [1.65, 20.56, 34.27], [1.66, 20.55, 32.02], [3.78, 21.28, 31.94], [4.49, 19.11, 41.32], [6.62, 19.84, 41.41], [6.62, 19.84, 38.99], [4.49, 19.11, 39.04], [4.49, 19.11, 36.64], [6.62, 19.84, 36.64], [6.62, 19.84, 34.3], [4.5, 19.1, 34.26], [4.5, 19.14, 32.0], [6.63, 19.83, 31.93], [0.35, 3.06, 41.32], [2.48, 3.79, 41.41], [2.48, 3.79, 38.99], [0.35, 3.06, 39.04], [0.35, 3.06, 36.64], [2.48, 3.79, 36.64], [2.49, 3.77, 34.29], [0.36, 3.06, 34.25], [0.37, 3.06, 31.94], [2.47, 3.76, 32.05], [3.2, 1.6, 41.32], [5.33, 2.33, 41.41], [5.33, 2.33, 38.99], [3.2, 1.6, 39.04], [3.2, 1.6, 36.64], [5.33, 2.33, 36.64], [5.33, 2.33, 34.28], [3.21, 1.59, 34.29], [3.24, 1.58, 31.87], [5.37, 2.33, 32.0], [1.75, 5.98, 41.32], [3.88, 6.71, 41.41], [3.87, 6.71, 38.99], [1.75, 5.98, 39.04], [1.75, 5.98, 36.64], [3.88, 6.71, 36.64], [3.87, 6.7, 34.3], [1.74, 5.99, 34.25], [1.75, 5.98, 31.97], [3.88, 6.73, 31.87], [4.6, 4.52, 41.32], [6.73, 5.25, 41.41], [6.73, 5.25, 38.99], [4.6, 4.52, 39.04], [4.6, 4.52, 36.64], [6.73, 5.25, 36.64], [6.72, 5.24, 34.3], [4.61, 4.53, 34.29], [4.6, 4.51, 31.92], [6.72, 5.26, 31.82]], "relaxed_positions_A": [[2.87, 5.19, 6.59], [3.14, 7.92, 7.49], [3.39, 6.34, 7.52], [5.06, 6.26, 7.76], [5.39, 8.81, 8.12], [1.75, 3.68, 8.07], [0.52, 9.97, 8.36], [6.81, 4.49, 8.73], [2.73, 5.9, 9.04], [6.01, 5.82, 9.02], [0.78, 1.71, 9.26], [0.36, 0.18, 9.41], [6.7, 7.19, 9.52], [5.79, 0.22, 9.64], [1.84, 8.24, 9.71], [5.51, 2.8, 10.04], [5.0, 5.37, 10.28], [4.09, 9.21, 10.3], [3.35, 5.26, 10.43], [3.05, 3.68, 10.36], [4.75, 10.55, 10.88], [0.93, 10.63, 10.87], [4.06, 0.87, 11.44], [2.96, 6.24, 11.61], [1.94, 1.97, 11.79], [5.39, 7.4, 11.92], [5.78, 10.07, 12.1], [6.55, 2.96, 12.14], [0.34, 10.01, 12.31], [0.72, 8.47, 12.38], [6.49, 5.61, 13.17], [6.87, 4.06, 13.24], [0.76, 0.15, 13.45], [1.43, 4.02, 13.46], [1.82, 6.66, 13.67], [5.35, 1.15, 13.77], [4.26, 7.72, 14.06], [3.2, 2.25, 14.18], [6.24, 3.5, 14.68], [2.45, 3.55, 14.7], [4.22, 10.34, 15.11], [3.87, 8.79, 15.17], [3.14, 4.88, 15.24], [2.21, 8.69, 15.36], [5.37, 5.86, 15.64], [1.86, 0.39, 15.64], [1.43, 3.02, 15.92], [0.5, 6.83, 16.03], [6.87, 2.93, 16.11], [6.52, 1.38, 16.17], [1.19, 8.16, 16.58], [4.51, 8.21, 16.6], [0.44, 9.46, 17.1], [6.48, 4.0, 17.22], [5.39, 10.57, 17.51], [1.82, 5.06, 17.61], [2.21, 7.7, 17.82], [2.97, 0.62, 17.83], [3.87, 7.65, 18.04], [4.25, 6.1, 18.11], [2.92, 3.27, 18.87], [3.31, 1.72, 18.94], [4.21, 8.75, 19.14], [4.96, 1.67, 19.16], [5.35, 4.31, 19.36], [1.7, 9.75, 19.46], [0.69, 5.37, 19.75], [6.65, 10.85, 19.87], [2.67, 1.16, 20.37], [5.98, 1.21, 20.4], [0.65, 8.0, 20.81], [0.3, 6.44, 20.87], [6.67, 2.54, 20.94], [5.75, 6.35, 21.06], [1.8, 3.51, 21.34], [5.31, 8.99, 21.34], [4.96, 0.68, 21.61], [4.03, 4.49, 21.73], [3.3, 0.58, 21.81], [2.87, 9.97, 21.87], [4.73, 5.82, 22.27], [0.94, 5.87, 22.3], [3.97, 7.12, 22.8], [2.92, 1.66, 22.92], [1.82, 8.22, 23.21], [5.35, 2.71, 23.31], [5.74, 5.35, 23.51], [6.42, 9.22, 23.53], [0.3, 5.31, 23.73], [0.68, 3.76, 23.81], [6.41, 0.88, 24.59], [6.79, 10.35, 24.61], [0.63, 6.45, 24.8], [1.35, 10.26, 24.84], [1.75, 1.94, 24.99], [5.25, 7.41, 25.15], [4.11, 3.21, 25.21], [3.12, 8.47, 25.53], [6.18, 9.85, 26.09], [2.38, 9.79, 26.05], [4.07, 5.67, 26.65], [3.68, 4.12, 26.43], [3.01, 0.19, 26.69], [2.02, 4.09, 26.48], [5.24, 1.11, 26.97], [1.64, 6.65, 26.9], [1.4, 9.24, 27.29], [0.33, 2.2, 27.22], [6.83, 9.29, 27.51], [6.42, 7.75, 27.52], [0.89, 3.64, 27.64], [4.1, 3.18, 27.72], [0.01, 4.93, 27.81], [6.59, 10.34, 28.67], [5.4, 6.08, 28.82], [1.47, 0.62, 28.87], [1.78, 3.37, 29.0], [3.4, 3.18, 29.21], [3.54, 1.67, 29.73], [4.11, 4.44, 29.86], [2.78, 16.13, 6.59], [3.06, 18.86, 7.49], [3.31, 17.28, 7.52], [4.98, 17.2, 7.76], [5.31, 19.75, 8.12], [1.67, 14.62, 8.07], [0.43, 20.91, 8.36], [6.73, 15.43, 8.73], [2.64, 16.84, 9.04], [5.93, 16.77, 9.02], [0.7, 12.65, 9.26], [0.28, 11.12, 9.41], [6.62, 18.13, 9.52], [5.7, 11.16, 9.64], [1.76, 19.19, 9.71], [5.43, 13.74, 10.04], [4.92, 16.31, 10.28], [4.01, 20.16, 10.3], [3.27, 16.2, 10.43], [2.97, 14.62, 10.36], [4.67, 21.49, 10.88], [0.85, 21.57, 10.87], [3.98, 11.82, 11.44], [2.88, 17.18, 11.61], [1.86, 12.92, 11.79], [5.31, 18.34, 11.92], [5.7, 21.01, 12.1], [6.47, 13.9, 12.14], [0.26, 20.95, 12.31], [0.64, 19.41, 12.38], [6.41, 16.55, 13.17], [6.79, 15.01, 13.24], [0.67, 11.09, 13.45], [1.35, 14.96, 13.46], [1.74, 17.6, 13.67], [5.27, 12.09, 13.77], [4.17, 18.66, 14.06], [3.12, 13.19, 14.18], [6.15, 14.44, 14.68], [2.36, 14.49, 14.7], [4.13, 21.28, 15.11], [3.79, 19.73, 15.17], [3.06, 15.82, 15.24], [2.13, 19.63, 15.36], [5.29, 16.8, 15.64], [1.78, 11.33, 15.64], [1.34, 13.97, 15.92], [0.42, 17.78, 16.03], [6.79, 13.87, 16.11], [6.44, 12.32, 16.17], [1.11, 19.11, 16.58], [4.42, 19.16, 16.6], [0.35, 20.41, 17.1], [6.4, 14.94, 17.22], [5.31, 21.51, 17.51], [1.74, 16.0, 17.61], [2.13, 18.64, 17.82], [2.88, 11.57, 17.83], [3.79, 18.59, 18.04], [4.17, 17.05, 18.11], [2.84, 14.21, 18.87], [3.22, 12.66, 18.94], [4.12, 19.69, 19.14], [4.88, 12.62, 19.16], [5.27, 15.26, 19.36], [1.62, 20.69, 19.46], [0.61, 16.31, 19.75], [6.57, 21.79, 19.87], [2.58, 12.1, 20.37], [5.9, 12.15, 20.4], [0.57, 18.94, 20.81], [0.22, 17.39, 20.87], [6.59, 13.48, 20.94], [5.67, 17.29, 21.06], [1.72, 14.46, 21.34], [5.23, 19.93, 21.34], [4.88, 11.62, 21.61], [3.95, 15.43, 21.73], [3.22, 11.53, 21.81], [2.79, 20.92, 21.87], [4.65, 16.76, 22.27], [0.86, 16.81, 22.3], [3.89, 18.06, 22.8], [2.83, 12.6, 22.92], [1.74, 19.17, 23.21], [5.27, 13.66, 23.31], [5.66, 16.3, 23.51], [6.34, 20.16, 23.53], [0.22, 16.25, 23.73], [0.6, 14.7, 23.81], [6.46, 11.89, 24.47], [6.65, 21.23, 24.66], [0.56, 17.32, 24.87], [1.2, 21.16, 24.91], [1.73, 12.95, 25.09], [5.11, 18.3, 25.21], [4.22, 13.99, 25.57], [2.97, 19.41, 25.68], [6.0, 20.63, 26.08], [2.19, 20.71, 26.18], [4.09, 16.57, 26.66], [3.82, 14.98, 26.75], [3.1, 11.09, 26.63], [2.17, 14.86, 26.92], [5.29, 12.14, 27.26], [1.6, 17.42, 27.07], [1.19, 20.21, 27.42], [0.45, 13.01, 27.42], [6.62, 20.17, 27.57], [6.27, 18.62, 27.68], [1.06, 14.35, 28.07], [4.44, 14.36, 28.17], [0.22, 15.66, 28.35], [6.22, 21.34, 28.57], [5.33, 16.79, 28.89], [1.83, 11.31, 28.86], [1.92, 13.73, 29.38], [3.58, 14.09, 29.71], [4.07, 12.41, 29.56], [3.28, 15.81, 29.71], [5.98, 7.45, 41.36], [1.01, 8.18, 41.44], [1.0, 8.18, 39.02], [5.98, 7.45, 39.07], [5.98, 7.45, 36.68], [1.01, 8.18, 36.68], [1.01, 8.19, 34.32], [5.98, 7.45, 34.28], [5.98, 7.46, 32.05], [1.0, 8.17, 31.91], [0.28, 10.37, 41.36], [2.4, 11.1, 41.44], [2.4, 11.1, 39.02], [0.28, 10.37, 39.07], [0.28, 10.37, 36.68], [2.41, 11.1, 36.68], [2.42, 11.12, 34.26], [0.27, 10.38, 34.25], [0.26, 10.35, 31.96], [2.36, 11.08, 31.82], [3.13, 8.91, 41.36], [5.26, 9.64, 41.44], [5.25, 9.64, 39.02], [3.13, 8.91, 39.07], [3.13, 8.91, 36.68], [5.26, 9.64, 36.68], [5.24, 9.67, 34.29], [3.13, 8.92, 34.26], [3.13, 8.89, 31.98], [5.23, 9.63, 31.92], [5.93, 14.74, 41.36], [0.95, 15.47, 41.44], [0.95, 15.47, 39.02], [5.93, 14.74, 39.07], [5.93, 14.74, 36.68], [0.95, 15.47, 36.68], [0.97, 15.47, 34.29], [5.91, 14.74, 34.24], [5.95, 14.76, 32.01], [0.93, 15.49, 31.98], [1.68, 13.28, 41.36], [3.8, 14.01, 41.44], [3.8, 14.02, 39.02], [1.68, 13.28, 39.07], [1.68, 13.28, 36.68], [3.8, 14.01, 36.68], [3.79, 14.01, 34.27], [1.69, 13.28, 34.23], [1.62, 13.31, 31.91], [3.8, 14.03, 31.67], [4.53, 11.83, 41.36], [6.65, 12.55, 41.44], [6.65, 12.56, 39.02], [4.53, 11.82, 39.07], [4.53, 11.83, 36.68], [6.66, 12.55, 36.68], [6.63, 12.54, 34.27], [4.52, 11.84, 34.31], [4.52, 11.82, 31.56], [6.64, 12.56, 31.89], [0.22, 17.66, 41.36], [2.35, 18.39, 41.44], [2.35, 18.39, 39.02], [0.22, 17.66, 39.07], [0.23, 17.66, 36.68], [2.35, 18.39, 36.68], [2.36, 18.37, 34.32], [0.23, 17.66, 34.29], [0.22, 17.68, 32.03], [2.35, 18.41, 31.92], [3.07, 16.2, 41.36], [5.2, 16.93, 41.44], [5.2, 16.93, 39.02], [3.07, 16.2, 39.07], [3.08, 16.2, 36.68], [5.2, 16.93, 36.68], [5.18, 16.92, 34.3], [3.08, 16.19, 34.31], [3.06, 16.25, 31.72], [5.23, 16.96, 31.87], [6.04, 0.15, 41.36], [1.06, 0.88, 41.44], [1.06, 0.88, 39.02], [6.04, 0.15, 39.07], [6.04, 0.15, 36.68], [1.06, 0.88, 36.68], [1.07, 0.88, 34.32], [6.05, 0.15, 34.27], [6.05, 0.14, 31.95], [1.08, 0.86, 31.8], [1.62, 20.58, 41.36], [3.75, 21.31, 41.44], [3.75, 21.31, 39.02], [1.62, 20.58, 39.07], [1.62, 20.58, 36.68], [3.75, 21.31, 36.68], [3.76, 21.32, 34.31], [1.63, 20.58, 34.28], [1.63, 20.56, 32.03], [3.76, 21.28, 31.96], [4.47, 19.12, 41.36], [6.6, 19.85, 41.44], [6.6, 19.85, 39.02], [4.47, 19.12, 39.07], [4.48, 19.12, 36.68], [6.6, 19.85, 36.68], [6.6, 19.85, 34.32], [4.48, 19.11, 34.28], [4.48, 19.14, 32.01], [6.61, 19.84, 31.96], [0.33, 3.07, 41.36], [2.46, 3.8, 41.44], [2.46, 3.8, 39.02], [0.33, 3.07, 39.07], [0.33, 3.07, 36.68], [2.46, 3.8, 36.68], [2.47, 3.79, 34.3], [0.34, 3.06, 34.28], [0.35, 3.07, 31.98], [2.44, 3.78, 32.05], [3.18, 1.61, 41.36], [5.31, 2.34, 41.44], [5.31, 2.34, 39.02], [3.18, 1.61, 39.07], [3.19, 1.61, 36.68], [5.31, 2.34, 36.68], [5.32, 2.34, 34.3], [3.19, 1.6, 34.32], [3.22, 1.58, 31.89], [5.36, 2.33, 32.02], [1.73, 5.99, 41.36], [3.86, 6.72, 41.44], [3.86, 6.72, 39.02], [1.73, 5.99, 39.07], [1.73, 5.99, 36.68], [3.86, 6.72, 36.68], [3.86, 6.71, 34.32], [1.73, 6.0, 34.27], [1.72, 5.98, 32.0], [3.86, 6.74, 31.9], [4.58, 4.53, 41.36], [6.71, 5.26, 41.44], [6.71, 5.26, 39.02], [4.58, 4.53, 39.07], [4.58, 4.53, 36.68], [6.71, 5.26, 36.68], [6.7, 5.26, 34.32], [4.59, 4.54, 34.33], [4.58, 4.52, 31.93], [6.7, 5.27, 31.89]], "largest_force_eV_per_A": 0.05}, "notes_on_the_results": {"known_limit": "Against measurements of liquid metals on crystals with a gap, this method's works of separation did worse than predicting no change. They are those of ideal, clean faces, and can be many times the measured ones, above all on diamond, SiC and nitrides. ", "warnings": ["SrSiO₃'s bare levels, and so the dipole, are those of its partly filled plane, and may be far from a real surface's. So may the line-up, where the crystals hardly bond.", "The joined cell has rearranged, moving an atom of O in SrSiO₃ by 1.4 Å, and another search could end elsewhere."]}, "run_times": ["structure search with the learned potential PET-MAD and D3 (390 atoms): 1,196 s on 16 vCPUs (AMD EPYC).", "r²SCAN+rVV10 potentials and edges of a bulk crystal in our DFT code (30 atoms): 16 s on 16 vCPUs (AMD EPYC).", "HSE06 band edges of a bulk crystal in our DFT code (30 atoms): 9 s on 60 vCPUs (AMD EPYC).", "r²SCAN+rVV10 relaxation of a slab in our DFT code, 4 runs (150 to 390 atoms): 256 to 3,710 s each on 16 vCPUs (AMD EPYC, Intel Xeon).", "r²SCAN+rVV10 single point of a slab in our DFT code (390 atoms): 500 s on 60 vCPUs (Intel Xeon).", "r²SCAN+rVV10 single point of a slab in our DFT code, 2 runs (150 to 240 atoms): 190 to 396 s each on 16 vCPUs (AMD EPYC, Intel Xeon)."]}